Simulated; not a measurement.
{"material": "amorphous Si₁₀Ge₈Ga₇Te₇₅", "family": "chalcogenide glasses", "design": {"Ge": 8, "As": 0, "Sb": 0, "Si": 10, "Ga": 7, "chalcogens": {"Te": 100}}, "nominal_atomic_percent": {"Si": 10, "Ge": 8, "Ga": 7, "Te": 75.0}, "method": "One small cell of this glass, which a learned potential quenched from the melt. r²SCAN-D3 in the DFT code relaxed the atoms without spin, in a cell whose volume the potential had set, and HSE06 was run on the result. A gap lies between a cell's highest filled and lowest empty levels at Γ. The gap without tail states leaves about four orbitals per hundred atoms out of each band. The formation energy is from the elements' crystals, with no correction. The quench is many orders of magnitude faster than any real melt's, and the glass has no hydrogen or pores, so a deposited film may be denser or lighter. This composition may crystallise or unmix when it is really melted. In tests r²SCAN-D3 lowered the potential's resting cells by 20 to 75 meV/atom, so the potential's structures are approximate.", "check_against_measurements": "None of these values has been checked against measurements.", "atoms_in_the_cell": {"Ga": 6, "Ge": 6, "Si": 8, "Te": 60}, "shows_crystalline_order": false, "formation_energy_ev_per_atom": -0.008, "r2scan_gap_ev": 0.271, "r2scan_gap_without_tail_states_ev": 1.019, "hse06_gap_ev": 0.464, "hse06_gap_without_tail_states_ev": 1.366, "relaxation": {"converged": true, "steps": 15, "energy_change_ev": -1.712, "largest_force_left_ev_per_angstrom": 0.047}, "structure_from_the_learned_potential": {"cubic_cell_side_angstrom": 14.175, "positions_angstrom": {"Ga": [[5.108, 1.161, 6.364], [2.697, 6.427, 3.508], [11.429, 10.702, 3.418], [1.94, 13.038, 14.087], [1.123, 1.694, 12.705], [5.194, 5.277, 5.879]], "Ge": [[12.023, 4.288, 4.605], [0.184, 13.286, 6.214], [3.12, 3.506, 1.226], [6.568, 7.798, 13.022], [10.441, 3.547, 10.127], [10.833, 6.604, 8.058]], "Si": [[2.735, 8.556, 12.424], [9.015, 10.343, 12.222], [9.975, 6.495, 12.5], [7.725, 11.251, 13.974], [1.451, 10.915, 9.634], [7.342, 13.105, 10.65], [0.667, 12.615, 11.0], [10.163, 3.59, 5.989]], "Te": [[5.828, 0.18, 2.385], [3.617, 10.23, 10.75], [10.468, 12.731, 4.823], [0.367, 6.395, 2.295], [1.331, 1.138, 1.088], [6.963, 13.502, 6.611], [2.155, 11.97, 7.451], [2.753, 4.564, 5.34], [10.024, 8.496, 3.416], [7.385, 9.027, 10.845], [11.301, 11.807, 1.007], [13.921, 9.088, 9.55], [6.464, 3.331, 7.192], [8.529, 2.183, 4.633], [4.108, 1.686, 3.99], [13.109, 14.131, 9.984], [1.359, 5.139, 14.082], [3.205, 8.852, 4.387], [8.265, 9.493, 7.244], [6.608, 9.331, 0.976], [9.724, 12.24, 10.717], [13.288, 6.518, 5.211], [10.703, 4.856, 2.397], [12.746, 1.18, 12.457], [9.06, 5.817, 6.294], [13.588, 2.292, 4.016], [6.804, 2.284, 0.851], [6.034, 12.685, 12.789], [9.378, 2.017, 11.99], [6.664, 5.731, 3.765], [10.654, 2.095, 7.943], [0.488, 12.664, 3.676], [13.873, 10.07, 4.125], [2.728, 13.982, 11.658], [8.763, 12.765, 1.542], [5.281, 7.269, 7.594], [2.106, 3.808, 11.496], [0.464, 1.707, 6.476], [8.016, 5.815, 13.922], [4.665, 2.786, 13.338], [0.533, 7.542, 11.738], [3.673, 11.626, 1.206], [10.923, 8.834, 12.89], [4.379, 6.656, 12.189], [4.248, 3.534, 9.189], [3.292, 1.118, 8.301], [12.863, 4.358, 10.798], [2.766, 8.147, 7.008], [14.122, 11.593, 13.161], [13.165, 5.437, 7.851], [9.14, 5.907, 10.113], [7.211, 1.452, 10.423], [11.821, 4.99, 13.361], [5.883, 12.178, 8.769], [10.022, 2.18, 2.251], [2.5, 9.154, 0.72], [10.957, 9.179, 7.684], [4.713, 5.971, 1.819], [7.813, 9.66, 4.513], [11.973, 12.624, 7.108]]}}, "structure_relaxed_by_dft": {"cubic_cell_side_angstrom": 14.175, "positions_angstrom": {"Ga": [[4.893, 1.222, 6.229], [2.693, 6.484, 3.665], [11.604, 10.922, 2.846], [2.084, 13.134, 0.068], [1.295, 1.774, 12.594], [5.276, 5.087, 5.94]], "Ge": [[11.899, 4.281, 4.687], [14.125, 13.272, 6.208], [3.335, 3.494, 1.238], [6.584, 7.816, 13.018], [10.459, 3.571, 10.304], [10.799, 6.85, 8.151]], "Si": [[2.807, 8.601, 12.452], [9.065, 10.368, 12.132], [10.01, 6.546, 12.591], [7.776, 11.265, 13.868], [1.396, 10.979, 9.712], [7.356, 13.236, 10.655], [0.677, 12.655, 11.139], [10.102, 3.733, 6.218]], "Te": [[5.473, 0.066, 2.495], [3.608, 10.141, 10.633], [10.331, 12.796, 4.209], [0.432, 6.421, 2.298], [1.331, 1.333, 1.033], [6.247, 13.165, 6.224], [1.815, 11.712, 7.308], [2.756, 4.574, 5.485], [10.447, 8.516, 3.269], [7.406, 8.991, 10.832], [11.542, 12.116, 0.464], [14.142, 8.954, 9.441], [6.503, 3.077, 7.189], [8.456, 2.292, 4.938], [3.804, 2.015, 3.95], [13.152, 0.002, 10.073], [1.533, 5.15, 0.094], [3.461, 8.84, 4.468], [8.348, 9.56, 7.017], [6.757, 9.347, 0.958], [9.715, 12.315, 10.646], [13.343, 6.285, 5.366], [10.443, 4.943, 2.603], [12.957, 1.086, 12.595], [9.015, 5.977, 6.442], [12.977, 1.968, 3.987], [6.783, 1.894, 0.895], [5.973, 12.523, 12.662], [9.436, 2.105, 12.219], [6.55, 5.025, 3.596], [10.479, 2.151, 8.142], [0.841, 12.735, 3.817], [13.936, 10.238, 3.814], [2.799, 13.96, 11.7], [8.935, 12.931, 1.162], [5.56, 7.031, 7.642], [2.047, 3.913, 11.251], [0.399, 1.673, 6.595], [7.986, 5.753, 13.816], [4.796, 2.764, 13.343], [0.489, 7.697, 11.866], [3.823, 11.657, 1.297], [10.935, 8.878, 12.947], [4.41, 6.639, 12.266], [3.866, 3.257, 9.261], [2.861, 0.959, 8.102], [12.805, 4.45, 10.945], [3.162, 8.255, 7.131], [0.251, 11.468, 13.311], [13.117, 5.622, 8.116], [9.183, 5.922, 10.192], [7.264, 1.577, 10.659], [11.865, 5.078, 13.516], [5.66, 12.543, 8.851], [10.383, 2.038, 2.641], [2.539, 9.192, 0.771], [10.961, 9.444, 7.648], [4.617, 5.868, 1.916], [7.975, 9.118, 4.161], [11.601, 12.724, 6.673]]}}, "run_times": ["a learned potential's quench at 0.5 K/ps in LAMMPS, 4 melts to a run, 4 runs (400 atoms): 5,703 to 6,991 s each on 4 vCPUs (AMD EPYC).", "a learned potential's quench of 6 small cells in LAMMPS (80 atoms): 250 s on 4 vCPUs (AMD EPYC).", "r²SCAN-D3 relaxation, 6 runs (78 to 82 atoms): 161 to 599 s each on 16 vCPUs (AMD EPYC, Intel Xeon).", "r²SCAN-D3 single point, 6 runs (78 to 82 atoms): 8 to 19 s each on 16 vCPUs (AMD EPYC, Intel Xeon).", "HSE06 single point, 6 runs (78 to 82 atoms): 34 to 101 s each on 16 vCPUs (AMD EPYC, Intel Xeon)."]}